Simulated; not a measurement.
{"formula": "Hf4Ag3Au", "space_group": "P4mm", "property": "Bader charges", "method": {"name": "r²SCAN, with Bader's analysis of the density", "program": "our DFT code", "known_error": "In our tests on over 100 crystals, our DFT code's and VASP's mean charges of an element differed by 0.01 e in the median, and by about 0.3 e at most, in perchlorates, where our DFT code's match a calculation with all the electrons."}, "notes": ["Sites are numbered by element in the order of the structure's list, and are given only where an element's atoms differ by 0.05 e or more.", "A Bader charge is not an oxidation state: in a salt it's usually smaller, and in an alloy it also counts how the atoms share the space.", "Our own script averages the atoms' charges, and gives any maximum of the density on a bond between two like atoms of a non-metal or metalloid to those atoms.", "Electrons between the atoms, as in an electride, count as an atom's unless the density has a maximum there.", "The values leave out spin–orbit coupling."], "structure": {"cell": {"a": 4.868, "c": 6.51}, "sites": [["Hf", "1a", 0, 0, 0], ["Hf", "1b", 0.5, 0.5, 0.007], ["Hf", "2c", 0.5, 0, 0.7166], ["Ag", "1a", 0, 0, 0.474], ["Ag", "2c", 0.5, 0, 0.245], ["Au", "1b", 0.5, 0.5, 0.4857]], "relaxed_in": "r²SCAN", "starting_structure": "a guess, made by putting other elements into another crystal's structure, and relaxing or resizing it with learned potentials"}, "values": {"mean_charges_e": {"Hf": 0.84, "Ag": -0.7, "Au": -1.25}, "charges_of_unlike_sites_e": {"Hf1": 0.4, "Hf2": 0.99, "Hf3": 0.98}, "mean_basin_volumes_Å3": {"Hf": 17.9, "Ag": 19.9, "Au": 23.1}}, "ground_state": {"method": "r²SCAN", "program": "our DFT code", "energy_above_hull_meV_per_atom": 0, "magnetic_order": "none"}, "run_times": {"this_property": ["Our DFT code, r²SCAN single point with Bader charges (8 atoms, 588 k-points): 63 s on 4 vCPUs (AMD EPYC)."]}}